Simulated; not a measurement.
{"formula": "RuPd4", "space_group": "I4/m", "property": "altermagnetism and spin splitting", "method": {"name": "r²SCAN", "program": "dft", "known_error": "Its classing of a given order agreed with a second analysis for all 137 antiferromagnets in our tests, so it is as sure as the calculated order and structure."}, "notes": ["The remaining notes are on the crystal's structure and ground state.", "r²SCAN can give a metal moments that are too large, or that the real one lacks, and can choose the wrong order."], "caution": "The crystal's structure or ground state is in some doubt; see the notes after the results.", "values": {"is_altermagnet": false, "largest_spin_moment_within_a_sphere_μB": 2.05}, "structure": {"cell": {"a": 6.185, "c": 3.881}, "sites": [["Ru", "2a", 0, 0, 0], ["Pd", "8h", 0.2027, 0.399, 0]], "relaxed_in": "r²SCAN", "starting_structure": "a guess, made by putting other elements into a structure that a learned potential had relaxed, and scaling its cell"}, "ground_state": {"method": "r²SCAN", "program": "dft", "energy_above_hull_meV_per_atom": 114, "magnetic_order": "antiferromagnetic"}, "notes_on_the_results": {"notes": ["In the calculated order, spins are parallel out to 3.88 Å, and opposed in half of the Ru–Ru pairs at 4.78 Å and in all at 6.19 Å. The real crystal's pattern can be another.", "It isn't an altermagnet, since a translation takes one spin's atoms to the other's, which makes the two spins' bands the same at every k-point. None of the orders that were searched is one.", "The remaining notes are on the crystal's structure and ground state.", "In its magnetic order, a distortion strains the crystal by up to 0.2%, which is averaged out in the structure that is given.", "The ground state leaves out spin–orbit coupling, which is strong on Ru, and can change or remove the moments, and with them the order and any gap."]}}